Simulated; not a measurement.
{"material": "Fm-3m K₂Pt(111) on P-3m1 CaMg₂Bi₂(0001)", "family": "junctions of semiconductors and insulators", "design": {"substrate": "CaMg2Bi2", "film": "K2Pt", "fit": 1}, "method": "One abrupt interface between two stoichiometric slabs in vacuum, at 0 K, with the film strained to the substrate. Indices are on the axes of each space group's standard setting. Each crystal was relaxed beforehand in r²SCAN+rVV10 in VASP. The learned potential PET-MAD ranked its faces and endings, and with D3 chose the arrangement, and but for magnetic metals and some other magnets set the film's thinning and inner displacements and each slab's far face, which DFT holds as they are. r²SCAN+rVV10 in our DFT code (PAW, 480 eV, dipole correction) relaxed up to 6 Å on each side of the interface, and the same atoms of each slab alone, for up to three pairs of endings. The values are those of the pair with the highest work of separation less the cost of its two cuts, which is the potential's less what the bare slabs gain in DFT. Band edges are those of the unstrained bulk crystals in HSE06, plus any spin–orbit shift, lined up by the atoms' potentials in each slab's middle, and followed to the interface along any field there. The spin–orbit shifts of CaMg₂Bi₂ are HSE06's own, on that build. They're how far the whole zone's edges move, against the mean potential, when the coupling is turned on. The spin–orbit shifts of K₂Pt are from r²SCAN in VASP.", "check_against_measurements": {"summary": "The valence offsets were compared with published measurements on 103 pairs, whatever face was measured, and the conduction offsets on 40, many of them derived from measured gaps. They were 0.91 and 0.93 eV off (root mean square). Half of the valence offsets were within 0.38 eV, but 19 missed by over 1 eV, and the worst by 3.9 eV. Sorted afterwards, those with a face that is said to be made neutral by a partly filled plane, or with a warning of a field, did no better than predicting no change, and those with a gap of over 6 eV were about 1.2 eV off. The work and the dipole are unchecked. About a fifth of the library was added after this comparison: most of its magnets, ordered alloys and semimetals, every crystal of over 24 atoms, and those with Pr, Nd or a noble gas.", "properties": {"valence offset": {"bar": "missed, with a mean error in a change of 0.92 eV, against a bar of 0.35 and 1.76 for predicting no change", "least_change_taken_as_resolved": "0.95 eV"}, "conduction offset": {"bar": "missed, with a mean error in a change of 0.70 eV, against a bar of 0.35 and 1.42 for predicting no change", "least_change_taken_as_resolved": "0.95 eV"}}}, "known_limit": "Our DFT code often warns that a k-mesh, which is shifted off Γ, lacks the crystal's symmetry. For 107 bulk crystals with that warning, the HSE06 gaps were within 0.1 eV of VASP's. Its effect on the slabs is untested.", "warnings": ["Nothing tests how far the two crystals would react in time, or whether this interface could be grown. Other faces, endings or oxygen contents can give very different values."], "caution": "Some of these results are doubtful; see the notes after them.", "substrate": {"formula": "CaMg2Bi2", "space_group": "P-3m1", "lattice_lengths_A": [4.734, 4.734, 7.651], "face": "(0001)", "cells_in_the_ending": 1, "outer_planes_before_relaxing": "Mg, Bi at 1.0 Å, Ca at 2.8 Å", "on_the_relaxed_bare_face": "each element's outermost atom lies at a depth of 0.0 Å for Mg, 0.6 Å for Bi and 2.6 Å for Ca", "hse06_gap_eV": 0.5, "r2scan_rvv10_gap_without_spin_orbit_coupling_eV": 1.05, "spin_orbit_coupling_included": true, "bare_ionisation_energy_eV": 3.22, "bare_electron_affinity_eV": 2.72}, "film": {"formula": "K2Pt", "space_group": "Fm-3m", "lattice_lengths_A": [7.495, 7.495, 7.495], "face": "(111)", "cells_in_the_ending": 1, "outer_planes_before_relaxing": "K, Pt at 1.1 Å, K at 2.2 Å", "on_the_relaxed_bare_face": "each element's outermost atom lies at a depth of 0.0 Å for K and 1.0 Å for Pt", "note": "The lattice lengths are the unstrained crystal's, and the bare levels the strained film's.", "hse06_gap_eV": 1.82, "r2scan_rvv10_gap_without_spin_orbit_coupling_eV": 1.55, "spin_orbit_coupling_included": true, "bare_ionisation_energy_eV": 3.28, "bare_electron_affinity_eV": 1.45}, "fit": "3 cells of K₂Pt(111) on 4 of CaMg₂Bi₂(0001), with [11-2] along [11-20], in 77.6 Å² and 114 atoms; the film is strained by +3.1% and +3.1% in the plane and −2.9% along its normal", "values": {"valence_offset_eV": -1.66, "conduction_offset_eV": -0.34, "work_of_separation_J_per_m2": 0.75, "shortest_distance_across_A": 2.6, "interface_dipole_eV": -1.6, "alignment": "staggered (type II), with the lower conduction edge in K₂Pt and the higher valence edge in CaMg₂Bi₂"}, "standard_errors": {}, "definitions": {"valence_offset_eV": "The film's valence edge less the substrate's.", "conduction_offset_eV": "The film's conduction edge less the substrate's.", "work_of_separation_J_per_m2": "The energy to part the interface into two relaxed slabs, with the film still strained.", "shortest_distance_across_A": "The shortest distance between an atom of the substrate and one of the film.", "interface_dipole_eV": "How far joining raises the film's levels against the substrate's, from where a common vacuum level puts them."}, "search": ["the learned potential PET-MAD, with D3's dispersion, relaxed 32 placings, and has a work of separation of 0.82 J/m² for this one", "CaMg₂Bi₂ ends, before relaxing and in one cell of its face, in Mg, Bi at 1.0 Å, Ca at 2.8 Å", "K₂Pt ends, before relaxing and in one cell of its face, in K, Pt at 1.1 Å, K at 2.2 Å"], "other_endings": [], "bonding": "shortest distance across 2.60 Å (Pt–Mg, the film's atom first); contacts within 1.17 times their covalent radii and 0.7 Å of both atoms' shortest: Pt–Mg 3.9 per nm² at 2.60 Å, K–Mg 1.3 per nm² at 3.12 Å, K–Bi 9.0 per nm² at 3.59–3.77 Å", "structure": {"cell_A": [[9.468, 0.0, 0.0], [-4.734, 8.2, 0.0], [0.0, 0.0, 60.48]], "symbols": "Mg Bi Ca Bi Mg Mg Bi Ca Bi Mg Mg Bi Ca Bi Mg Mg Bi Ca Bi Mg Mg Bi Ca Bi Mg Mg Bi Ca Bi Mg Mg Bi Ca Bi Mg Mg Bi Ca Bi Mg Mg Bi Ca Bi Mg Mg Bi Ca Bi Mg Mg Bi Ca Bi Mg Mg Bi Ca Bi Mg K Pt K K Pt K K Pt K K Pt K K Pt K K Pt K K Pt K K Pt K K Pt K K Pt K K Pt K K Pt K K Pt K K Pt K K Pt K K Pt K K Pt K K Pt K", "substrate_atoms": 60, "positions_from_the_learned_potential_A": [[2.37, 1.37, 7.65], [0.0, 2.74, 8.27], [0.0, 0.0, 10.24], [2.37, 1.37, 12.1], [0.0, 2.73, 13.09], [2.37, 1.37, 15.06], [0.0, 2.73, 16.05], [0.0, 0.0, 17.9], [2.37, 1.37, 19.75], [0.0, 2.73, 20.74], [2.37, 1.37, 22.71], [-0.01, 2.7, 23.68], [4.74, 8.2, 25.73], [2.17, 1.63, 27.6], [-0.51, 2.88, 28.52], [-0.0, 5.47, 7.65], [-2.37, 6.84, 8.27], [-2.36, 4.1, 10.24], [0.0, 5.47, 12.1], [-2.37, 6.83, 13.09], [0.0, 5.47, 15.06], [-2.37, 6.83, 16.05], [-2.37, 4.1, 17.9], [0.0, 5.47, 19.75], [-2.37, 6.83, 20.74], [0.0, 5.47, 22.71], [-2.39, 6.85, 23.68], [-2.2, 4.2, 25.52], [-0.0, 5.46, 27.49], [-1.98, 7.21, 28.51], [7.1, 1.37, 7.65], [4.73, 2.74, 8.27], [4.74, 0.0, 10.24], [7.1, 1.37, 12.1], [4.73, 2.73, 13.09], [7.1, 1.37, 15.06], [4.73, 2.73, 16.05], [4.73, 0.0, 17.9], [7.1, 1.37, 19.75], [4.73, 2.73, 20.74], [7.1, 1.37, 22.71], [4.73, 2.73, 23.8], [0.01, 8.0, 25.52], [6.96, 1.06, 27.6], [4.73, 2.73, 26.95], [4.73, 5.47, 7.65], [2.37, 6.84, 8.27], [2.37, 4.1, 10.24], [4.73, 5.47, 12.1], [2.37, 6.83, 13.09], [4.73, 5.47, 15.06], [2.37, 6.83, 16.05], [2.37, 4.1, 17.9], [4.73, 5.47, 19.75], [2.37, 6.83, 20.74], [4.73, 5.47, 22.71], [2.4, 6.84, 23.68], [2.19, 4.19, 25.51], [5.07, 5.5, 27.61], [2.49, 6.32, 28.51], [-1.57, 8.18, 52.83], [4.74, 8.18, 51.81], [-3.15, 5.46, 50.82], [4.73, 8.18, 48.65], [6.32, 5.45, 47.66], [-1.58, 8.18, 46.65], [6.31, 5.45, 44.47], [-1.58, 8.18, 43.46], [4.73, 8.18, 42.44], [-1.58, 8.18, 40.27], [4.74, 8.18, 39.25], [6.31, 5.45, 38.24], [4.73, 8.18, 36.06], [6.32, 5.45, 35.05], [-1.59, 8.15, 34.14], [6.19, 5.41, 31.82], [-1.65, 8.07, 30.92], [4.74, 8.19, 30.2], [7.89, 2.72, 52.83], [4.74, 2.72, 51.81], [1.59, 8.19, 50.82], [4.73, 2.71, 48.65], [1.58, 8.18, 47.66], [7.89, 2.72, 46.65], [1.58, 8.18, 44.47], [7.89, 2.72, 43.46], [4.73, 2.72, 42.44], [7.89, 2.71, 40.27], [4.74, 2.72, 39.25], [1.58, 8.18, 38.24], [4.73, 2.71, 36.06], [1.58, 8.18, 35.05], [-1.54, 2.73, 34.15], [6.35, 0.12, 31.83], [-1.43, 2.72, 30.92], [4.74, 2.71, 30.09], [3.16, 5.45, 52.83], [0.0, 5.45, 51.81], [1.59, 2.72, 50.82], [-0.0, 5.45, 48.65], [1.58, 2.72, 47.66], [3.16, 5.45, 46.65], [1.58, 2.71, 44.47], [3.16, 5.45, 43.46], [-0.0, 5.45, 42.44], [3.16, 5.45, 40.27], [0.0, 5.45, 39.25], [1.58, 2.72, 38.24], [0.0, 5.45, 36.06], [1.58, 2.72, 35.05], [3.14, 5.48, 34.13], [1.68, 2.63, 31.82], [3.09, 5.58, 30.9], [-0.0, 5.46, 31.04]], "relaxed_positions_A": [[2.37, 1.37, 7.65], [0.0, 2.74, 8.27], [0.0, 0.0, 10.24], [2.37, 1.37, 12.1], [0.0, 2.73, 13.09], [2.37, 1.37, 15.06], [0.0, 2.73, 16.05], [0.0, 0.0, 17.9], [2.37, 1.37, 19.75], [0.0, 2.73, 20.74], [2.37, 1.37, 22.71], [-0.0, 2.7, 23.68], [4.74, 8.19, 25.72], [2.14, 1.66, 27.6], [-0.54, 2.88, 28.52], [-0.0, 5.47, 7.65], [-2.37, 6.84, 8.27], [-2.36, 4.1, 10.24], [0.0, 5.47, 12.1], [-2.37, 6.83, 13.09], [0.0, 5.47, 15.06], [-2.37, 6.83, 16.05], [-2.37, 4.1, 17.9], [0.0, 5.47, 19.75], [-2.37, 6.83, 20.74], [0.0, 5.47, 22.71], [-2.39, 6.85, 23.68], [-2.2, 4.2, 25.5], [-0.01, 5.46, 27.45], [-1.96, 7.23, 28.52], [7.1, 1.37, 7.65], [4.73, 2.74, 8.27], [4.74, 0.0, 10.24], [7.1, 1.37, 12.1], [4.73, 2.73, 13.09], [7.1, 1.37, 15.06], [4.73, 2.73, 16.05], [4.73, 0.0, 17.9], [7.1, 1.37, 19.75], [4.73, 2.73, 20.74], [7.1, 1.37, 22.71], [4.73, 2.73, 23.8], [0.0, 8.01, 25.51], [6.96, 1.03, 27.61], [4.74, 2.74, 27.01], [4.73, 5.47, 7.65], [2.37, 6.84, 8.27], [2.37, 4.1, 10.24], [4.73, 5.47, 12.1], [2.37, 6.83, 13.09], [4.73, 5.47, 15.06], [2.37, 6.83, 16.05], [2.37, 4.1, 17.9], [4.73, 5.47, 19.75], [2.37, 6.83, 20.74], [4.73, 5.47, 22.71], [2.39, 6.84, 23.68], [2.2, 4.19, 25.5], [5.11, 5.51, 27.62], [2.5, 6.28, 28.51], [-1.57, 8.19, 52.82], [4.74, 8.19, 51.8], [-3.15, 5.46, 50.81], [4.73, 8.18, 48.64], [6.32, 5.45, 47.65], [-1.58, 8.19, 46.64], [6.31, 5.45, 44.46], [-1.57, 8.19, 43.45], [4.73, 8.19, 42.44], [-1.58, 8.19, 40.26], [4.74, 8.19, 39.25], [6.31, 5.45, 38.23], [4.74, 8.19, 36.05], [6.32, 5.45, 35.04], [-1.6, 8.15, 34.15], [6.2, 5.42, 31.8], [-1.64, 8.07, 30.96], [4.74, 8.19, 30.21], [7.9, 2.72, 52.82], [4.74, 2.72, 51.8], [1.59, 8.19, 50.81], [4.73, 2.72, 48.64], [1.58, 8.19, 47.65], [7.89, 2.72, 46.64], [1.58, 8.19, 44.46], [7.89, 2.72, 43.45], [4.73, 2.72, 42.44], [7.89, 2.72, 40.26], [4.74, 2.72, 39.25], [1.58, 8.19, 38.23], [4.74, 2.72, 36.05], [1.58, 8.19, 35.04], [-1.53, 2.72, 34.15], [6.34, 0.11, 31.81], [-1.43, 2.73, 30.96], [4.73, 2.72, 30.13], [3.16, 5.46, 52.82], [0.0, 5.45, 51.8], [1.59, 2.73, 50.81], [-0.0, 5.45, 48.64], [1.58, 2.72, 47.65], [3.16, 5.45, 46.64], [1.58, 2.72, 44.46], [3.16, 5.45, 43.45], [-0.0, 5.45, 42.44], [3.16, 5.45, 40.26], [0.0, 5.45, 39.25], [1.58, 2.72, 38.23], [0.0, 5.45, 36.05], [1.58, 2.72, 35.04], [3.14, 5.49, 34.15], [1.67, 2.64, 31.81], [3.09, 5.58, 30.95], [0.0, 5.46, 31.04]], "largest_force_eV_per_A": 0.026}, "notes_on_the_results": {"warnings": ["The joined cell has rearranged, moving an atom of Mg in CaMg₂Bi₂ by 1.4 Å and an atom of K in K₂Pt by 1.2 Å, and another search could end elsewhere.", "The comparison with measurements had no search of the whole zone, and took every spin–orbit shift from r²SCAN, so it doesn't test how the edges of CaMg₂Bi₂ are found here."]}, "run_times": ["structure search with the learned potential PET-MAD and D3 (114 atoms): 153 s on 16 vCPUs (AMD EPYC).", "r²SCAN+rVV10 potentials and edges of a bulk crystal in our DFT code, 2 runs (3 to 5 atoms): 5 to 7 s each on 16 vCPUs (AMD EPYC).", "HSE06 band edges of a bulk crystal in our DFT code, 2 runs (3 to 5 atoms): 7 to 15 s each on 16 vCPUs (AMD EPYC).", "r²SCAN+rVV10 relaxation of a slab in our DFT code, 3 runs (54 to 114 atoms): 40 to 455 s each on 16 vCPUs (Intel Xeon).", "r²SCAN+rVV10 single point of a slab in our DFT code, 3 runs (54 to 114 atoms): 95 to 507 s each on 16 vCPUs (Intel Xeon).", "HSE06 band edges of CaMg₂Bi₂, at listed points and over the zone, in our DFT code (5 atoms): 13 s on 16 vCPUs (AMD EPYC).", "HSE06 band edges of CaMg₂Bi₂ over the zone, without and with spin–orbit coupling, each started from r²SCAN, in our DFT code (5 atoms): 109 s on 16 vCPUs (Intel Xeon).", "HSE06 band edges of K₂Pt, at listed points and over the zone, in our DFT code (3 atoms): 20 s on 16 vCPUs (Intel Xeon)."]}